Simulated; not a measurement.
{"material": "P-3m1 Sc₂C(01-11) on P2₁/c HfO₂(11-1)", "family": "metals on semiconductors and insulators", "design": {"substrate": "HfO2", "film": "Sc2C", "fit": 1}, "method": "One abrupt interface between two stoichiometric slabs in vacuum, at 0 K, with the film strained to the substrate. Indices are on the axes of each space group's standard setting. Each crystal was relaxed beforehand in r²SCAN+rVV10 in VASP. The learned potential PET-MAD ranked its faces and endings, and with D3 chose the arrangement, and but for magnetic metals and some other magnets set the film's thinning and inner displacements and each slab's far face, which DFT holds as they are. r²SCAN+rVV10 in our DFT code (PAW, 480 eV, dipole correction) relaxed up to 6 Å on each side of the interface, and the same atoms of each slab alone, for up to three pairs of endings. The values are those of the pair with the highest work of separation less the cost of its two cuts, which is the potential's less what the bare slabs gain in DFT. Band edges are those of the unstrained bulk crystals in HSE06, plus any spin–orbit shift from r²SCAN in VASP, lined up by the atoms' potentials in each slab's middle, and followed to the interface along any field there.", "check_against_measurements": {"summary": "The barriers were compared with published measurements on 249 pairs, whatever face was measured and with a pair's two barriers related by its measured gap, and were 0.45 eV off for electrons and 0.53 for holes (root mean square), with the largest misses on wide gaps. Their differences between two substrates under one metal beat predicting none, though for electrons only narrowly without the gaps of over 5 eV, but those between two metals on one substrate didn't: they were 0.44 eV off against 0.38, though 70% of those measured at 0.2 eV or more had the right sign. The works were compared with those of 62 pairs, mostly from liquid drops on ceramics or glass and then raised by 28% (the median by which the solid metals' calculated surface energies exceed their liquids' measured surface tensions), and were 0.76 J/m² too high on average, most of all on nitrides, SiC and diamond, and their differences were worse than predicting none (1.04 against 0.54 J/m²). The dipole is unchecked. Where two metals' barriers were calculated to differ by 0.65 eV or more, the measured difference was typically a third of that, so a ranking of metals is the calculation's, and may not hold in real contacts. The 25 electron barriers that were calculated at 0.6 eV or less, with 1.5 eV or more for holes, were 0.5 eV too low on average. About a fifth of the library was added after this comparison: most of its magnets, ordered alloys and semimetals, every crystal of over 24 atoms, and those with Pr, Nd or a noble gas. Eleven electron barriers with those metals, seven of them Cr's, were then 0.77 eV off, or 0.43 without Cr on BN, which was 2.2 eV too low. Three more were stopped unfinished.", "properties": {"electron barrier": {"bar": "missed, with an error in a change of substrate of 0.63 eV, against a bar of 0.40 and 1.31 for predicting no change", "least_change_taken_as_resolved": "0.65 eV"}, "hole barrier": {"bar": "missed, with an error in a change of substrate of 0.80 eV, against a bar of 0.40 and 1.71 for predicting no change", "least_change_taken_as_resolved": "0.8 eV"}}, "failed": {"a barrier's change between two metals on one substrate": "an error of 0.44 eV, against a bar of 0.40 and 0.38 for predicting no change", "work of separation": "an error in a change of 1.04 J/m², against a bar of 0.45 and 0.54 for predicting no change"}}, "known_limit": "Against measurements of liquid metals on crystals with a gap, this method's works of separation did worse than predicting no change. They are those of ideal, clean faces, and can be many times the measured ones, above all on diamond, SiC and nitrides.", "warnings": ["Nothing tests how far the two crystals would react in time, or whether this interface could be grown. Other faces, endings or oxygen contents can give very different values."], "caution": "Some of these results are doubtful; see the notes after them.", "substrate": {"formula": "HfO2", "space_group": "P2_1/c", "lattice_lengths_A": [5.093, 5.17, 5.267], "face": "(11-1)", "cells_in_the_ending": 1, "outer_planes_before_relaxing": "O, O₂ at 0.5 Å, Hf₂O at 1.0 Å, Hf₂O at 1.4 Å", "on_the_relaxed_bare_face": "each element's outermost atom lies at a depth of 0.0 Å for O and 0.9 Å for Hf", "hse06_gap_eV": 5.67, "r2scan_rvv10_gap_without_spin_orbit_coupling_eV": 4.57, "spin_orbit_coupling_included": true, "bare_ionisation_energy_eV": 7.94, "bare_electron_affinity_eV": 2.28}, "film": {"formula": "Sc2C", "space_group": "P-3m1", "lattice_lengths_A": [3.322, 3.322, 5.645], "face": "(01-11)", "cells_in_the_ending": 1, "outer_planes_before_relaxing": "ScC, Sc at 0.6 Å, ScC at 2.7 Å", "on_the_relaxed_bare_face": "each element's outermost atom lies at a depth of 0.0 Å for Sc and 0.2 Å for C", "note": "The lattice lengths are the unstrained crystal's, and the bare levels the strained film's.", "bare_work_function_eV": 3.13}, "fit": "4 cells of Sc₂C(01-11) on 2 of HfO₂(11-1), with [2-1-10] along [101], in 87.2 Å² and 204 atoms; the film is strained by +3.2% and +0.4% in the plane and −1.0% along its normal", "values": {"electron_barrier_eV": 1.45, "hole_barrier_eV": 4.21, "work_of_separation_J_per_m2": 2.28, "shortest_distance_across_A": 2.12, "interface_dipole_eV": -0.6}, "standard_errors": {}, "definitions": {"electron_barrier_eV": "The substrate's conduction edge less the Fermi level.", "hole_barrier_eV": "The Fermi level less the substrate's valence edge.", "work_of_separation_J_per_m2": "The energy to part the interface into two relaxed slabs, with the film still strained.", "shortest_distance_across_A": "The shortest distance between an atom of the substrate and one of the film.", "interface_dipole_eV": "How far joining raises the film's levels against the substrate's, from where a common vacuum level puts them."}, "search": ["the learned potential PET-MAD, with D3's dispersion, relaxed 32 placings, and has a work of separation of 2.39 J/m² for this one", "HfO₂ ends, before relaxing and in one cell of its face, in O, O₂ at 0.5 Å, Hf₂O at 1.0 Å, Hf₂O at 1.4 Å", "Sc₂C ends, before relaxing and in one cell of its face, in ScC, Sc at 0.6 Å, ScC at 2.7 Å"], "other_endings": [], "bonding": "shortest distance across 2.12 Å (Sc–O, the film's atom first); contacts within 1.17 times their covalent radii and 0.7 Å of both atoms' shortest: Sc–O 17.2 per nm² at 2.12–2.51 Å, C–Hf 4.6 per nm² at 2.27–2.31 Å, Sc–Hf 1.1 per nm² at 3.04 Å", "structure": {"cell_A": [[6.701, 0.0, 0.0], [-0.268, 13.012, 0.0], [0.0, 0.0, 43.2]], "symbols": "O O O Hf O Hf Hf O Hf O O O O O O Hf O Hf Hf O Hf O O O O O O Hf O Hf Hf O Hf O O O O O O Hf O Hf Hf O Hf O O O O O O Hf O Hf Hf O Hf O O O O O O Hf O Hf Hf O Hf O O O O O O Hf O Hf Hf O Hf O O O O O O Hf O Hf Hf O Hf O O O O O O Hf O Hf Hf O Hf O O O O O O Hf O Hf Hf O Hf O O O O O O Hf O Hf Hf O Hf O O O O O O Hf O Hf Hf O Hf O O O Sc C Sc Sc C Sc Sc C Sc Sc C Sc Sc C Sc Sc C Sc Sc C Sc Sc C Sc Sc C Sc Sc C Sc Sc C Sc Sc C Sc Sc C Sc Sc C Sc Sc C Sc Sc C Sc Sc C Sc Sc C Sc Sc C Sc Sc C Sc", "substrate_atoms": 144, "positions_from_the_learned_potential_A": [[4.36, 2.14, 6.85], [1.39, 1.3, 7.3], [6.09, 4.48, 7.4], [6.1, 2.25, 7.75], [5.95, 0.16, 7.8], [4.46, 5.87, 8.02], [1.16, 5.16, 8.31], [3.08, 4.29, 7.96], [2.99, 2.24, 8.28], [3.2, 0.11, 8.81], [1.01, 3.19, 9.01], [4.91, 2.4, 9.34], [4.22, 6.13, 9.98], [1.46, 5.44, 10.37], [2.74, 2.02, 10.58], [6.17, 6.36, 10.91], [5.99, 4.32, 11.06], [1.23, 3.39, 11.15], [4.69, 2.76, 11.34], [6.63, 1.84, 11.45], [2.94, 6.34, 11.61], [3.19, 4.17, 11.91], [4.45, 0.74, 12.12], [4.88, 6.46, 12.49], [1.02, 3.81, 13.16], [4.93, 3.02, 13.53], [2.71, 6.12, 13.74], [2.96, 3.93, 14.05], [2.76, 1.91, 14.19], [4.7, 1.02, 14.31], [1.47, 0.35, 14.48], [-0.08, 5.97, 14.6], [6.43, 3.94, 14.74], [-0.03, 1.76, 15.05], [4.45, 4.85, 15.26], [1.66, 4.06, 15.63], [4.5, 1.42, 16.3], [1.71, 0.63, 16.67], [6.19, 3.72, 16.88], [6.44, 1.54, 17.19], [2.76, 6.02, 17.33], [4.7, 5.13, 17.45], [1.47, 4.46, 17.62], [3.4, 3.57, 17.74], [3.21, 1.55, 17.88], [-0.03, 5.87, 18.19], [1.23, 2.46, 18.4], [5.15, 1.66, 18.77], [4.5, 5.53, 19.44], [1.7, 4.73, 19.83], [2.96, 1.3, 20.04], [6.46, 5.65, 20.33], [6.23, 3.62, 20.61], [1.48, 2.73, 20.54], [4.91, 2.02, 20.73], [0.15, 1.18, 20.88], [3.24, 5.66, 21.01], [3.43, 3.47, 21.31], [4.68, 0.01, 21.61], [5.21, 5.86, 21.95], [1.33, 3.02, 22.62], [4.91, 2.21, 22.93], [3.01, 5.34, 23.14], [3.17, 3.26, 23.47], [2.94, 1.21, 24.09], [4.86, 0.23, 23.86], [5.13, 6.18, 23.98], [0.39, 5.13, 24.14], [6.46, 3.19, 23.85], [0.07, 1.19, 24.26], [4.75, 4.21, 24.47], [2.47, 3.42, 25.55], [0.87, 8.64, 6.85], [4.61, 7.81, 7.3], [2.6, 10.99, 7.4], [2.61, 8.76, 7.75], [2.46, 6.66, 7.8], [0.97, 12.38, 8.02], [4.37, 11.67, 8.31], [6.29, 10.79, 7.96], [6.2, 8.75, 8.28], [6.42, 6.61, 8.81], [4.22, 9.7, 9.01], [1.43, 8.91, 9.34], [0.74, 12.64, 9.98], [4.67, 11.94, 10.37], [5.95, 8.53, 10.58], [2.68, 12.87, 10.91], [2.51, 10.83, 11.06], [4.45, 9.9, 11.15], [1.2, 9.27, 11.34], [3.14, 8.35, 11.45], [6.16, 12.84, 11.61], [6.41, 10.67, 11.91], [0.97, 7.25, 12.12], [1.39, 12.96, 12.49], [4.24, 10.32, 13.16], [1.45, 9.53, 13.53], [5.93, 12.62, 13.74], [6.17, 10.44, 14.05], [5.98, 8.41, 14.19], [1.21, 7.53, 14.31], [4.68, 6.86, 14.48], [3.14, 12.47, 14.6], [2.94, 10.45, 14.74], [3.19, 8.26, 15.05], [0.97, 11.36, 15.26], [4.88, 10.57, 15.63], [1.02, 7.92, 16.3], [4.93, 7.13, 16.67], [2.71, 10.23, 16.88], [2.96, 8.04, 17.19], [5.98, 12.52, 17.33], [1.21, 11.63, 17.45], [4.68, 10.96, 17.62], [-0.08, 10.08, 17.74], [6.43, 8.05, 17.88], [3.19, 12.37, 18.19], [4.45, 8.96, 18.4], [1.66, 8.17, 18.77], [1.02, 12.03, 19.44], [4.93, 11.25, 19.83], [6.2, 7.81, 20.03], [2.93, 12.14, 20.35], [2.77, 10.13, 20.56], [4.72, 9.24, 20.52], [1.48, 8.53, 20.73], [3.42, 7.68, 20.86], [6.43, 12.17, 21.03], [0.0, 9.98, 21.32], [1.26, 6.55, 21.59], [1.6, 12.32, 21.99], [4.6, 9.59, 22.56], [1.69, 8.81, 22.9], [6.1, 11.84, 23.28], [6.47, 9.72, 23.42], [6.54, 7.71, 24.03], [1.74, 6.76, 23.84], [1.26, 12.63, 24.06], [3.23, 11.69, 24.14], [3.16, 9.7, 23.92], [3.67, 7.66, 24.13], [1.11, 10.54, 24.8], [5.22, 9.69, 25.23], [2.45, 5.52, 36.35], [2.59, 0.43, 36.13], [0.9, 1.98, 35.98], [2.58, 0.4, 33.9], [0.9, 1.97, 33.74], [2.57, 3.51, 33.51], [0.91, 1.84, 31.5], [2.57, 3.38, 31.22], [0.88, 4.92, 30.95], [2.45, 3.25, 29.0], [0.76, 4.8, 28.65], [1.0, 12.84, 28.6], [0.7, 4.85, 26.31], [5.41, 6.38, 26.31], [3.02, 1.44, 26.21], [3.99, 12.03, 36.35], [4.13, 6.93, 36.13], [2.44, 8.48, 35.98], [4.12, 6.9, 33.9], [2.45, 8.47, 33.74], [4.11, 10.02, 33.51], [2.45, 8.34, 31.5], [4.11, 9.88, 31.22], [2.42, 11.43, 30.95], [4.22, 9.75, 28.99], [2.62, 11.32, 28.73], [2.32, 6.38, 28.48], [2.72, 11.32, 26.45], [1.17, 12.88, 26.35], [3.77, 7.91, 26.24], [5.8, 5.52, 36.35], [5.94, 0.43, 36.13], [4.25, 1.98, 35.98], [5.93, 0.4, 33.9], [4.26, 1.97, 33.74], [5.92, 3.51, 33.51], [4.26, 1.84, 31.5], [5.92, 3.38, 31.22], [4.23, 4.92, 30.95], [5.82, 3.26, 28.94], [4.05, 4.78, 28.7], [4.32, 12.87, 28.53], [4.01, 4.65, 26.45], [1.97, 6.63, 26.17], [6.48, 1.34, 26.37], [0.64, 12.03, 36.35], [0.78, 6.93, 36.13], [5.8, 8.48, 35.98], [0.77, 6.9, 33.9], [5.8, 8.47, 33.74], [0.76, 10.02, 33.51], [5.8, 8.34, 31.5], [0.76, 9.88, 31.22], [5.77, 11.43, 30.95], [0.88, 9.73, 28.97], [5.94, 11.29, 28.66], [5.7, 6.34, 28.52], [6.08, 11.27, 26.4], [4.51, 12.97, 26.21], [0.17, 8.03, 26.17]], "relaxed_positions_A": [[4.36, 2.14, 6.85], [1.39, 1.3, 7.3], [6.09, 4.48, 7.4], [6.1, 2.25, 7.75], [5.95, 0.16, 7.8], [4.46, 5.87, 8.02], [1.16, 5.16, 8.31], [3.08, 4.29, 7.96], [2.99, 2.24, 8.28], [3.2, 0.11, 8.81], [1.01, 3.19, 9.01], [4.91, 2.4, 9.34], [4.22, 6.13, 9.98], [1.46, 5.44, 10.37], [2.74, 2.02, 10.58], [6.17, 6.36, 10.91], [5.99, 4.32, 11.06], [1.23, 3.39, 11.15], [4.69, 2.76, 11.34], [6.63, 1.84, 11.45], [2.94, 6.34, 11.61], [3.19, 4.17, 11.91], [4.45, 0.74, 12.12], [4.88, 6.46, 12.49], [1.02, 3.81, 13.16], [4.93, 3.02, 13.53], [2.71, 6.12, 13.74], [2.96, 3.93, 14.05], [2.76, 1.91, 14.19], [4.7, 1.02, 14.31], [1.47, 0.35, 14.48], [-0.08, 5.97, 14.6], [6.43, 3.94, 14.74], [-0.03, 1.76, 15.05], [4.45, 4.85, 15.26], [1.66, 4.06, 15.63], [4.5, 1.42, 16.3], [1.71, 0.63, 16.67], [6.19, 3.72, 16.88], [6.44, 1.54, 17.19], [2.76, 6.02, 17.33], [4.7, 5.13, 17.45], [1.47, 4.46, 17.62], [3.4, 3.57, 17.74], [3.21, 1.55, 17.88], [-0.03, 5.87, 18.19], [1.23, 2.46, 18.4], [5.15, 1.66, 18.77], [4.5, 5.53, 19.44], [1.71, 4.72, 19.81], [2.96, 1.31, 20.02], [6.46, 5.65, 20.35], [6.23, 3.62, 20.59], [1.48, 2.73, 20.57], [4.92, 2.02, 20.75], [0.16, 1.18, 20.88], [3.24, 5.67, 21.04], [3.44, 3.47, 21.31], [4.68, 0.02, 21.57], [5.22, 5.85, 21.94], [1.33, 3.03, 22.61], [4.92, 2.21, 22.94], [3.0, 5.34, 23.12], [3.17, 3.26, 23.49], [2.95, 1.22, 24.1], [4.84, 0.21, 23.92], [5.18, 6.21, 24.02], [0.42, 5.14, 24.16], [6.46, 3.21, 23.88], [0.07, 1.21, 24.28], [4.74, 4.22, 24.46], [2.41, 3.43, 25.52], [0.87, 8.64, 6.85], [4.61, 7.81, 7.3], [2.6, 10.99, 7.4], [2.61, 8.76, 7.75], [2.46, 6.66, 7.8], [0.97, 12.38, 8.02], [4.37, 11.67, 8.31], [6.29, 10.79, 7.96], [6.2, 8.75, 8.28], [6.42, 6.61, 8.81], [4.22, 9.7, 9.01], [1.43, 8.91, 9.34], [0.74, 12.64, 9.98], [4.67, 11.94, 10.37], [5.95, 8.53, 10.58], [2.68, 12.87, 10.91], [2.51, 10.83, 11.06], [4.45, 9.9, 11.15], [1.2, 9.27, 11.34], [3.14, 8.35, 11.45], [6.16, 12.84, 11.61], [6.41, 10.67, 11.91], [0.97, 7.25, 12.12], [1.39, 12.96, 12.49], [4.24, 10.32, 13.16], [1.45, 9.53, 13.53], [5.93, 12.62, 13.74], [6.17, 10.44, 14.05], [5.98, 8.41, 14.19], [1.21, 7.53, 14.31], [4.68, 6.86, 14.48], [3.14, 12.47, 14.6], [2.94, 10.45, 14.74], [3.19, 8.26, 15.05], [0.97, 11.36, 15.26], [4.88, 10.57, 15.63], [1.02, 7.92, 16.3], [4.93, 7.13, 16.67], [2.71, 10.23, 16.88], [2.96, 8.04, 17.19], [5.98, 12.52, 17.33], [1.21, 11.63, 17.45], [4.68, 10.96, 17.62], [-0.08, 10.08, 17.74], [6.43, 8.05, 17.88], [3.19, 12.37, 18.19], [4.45, 8.96, 18.4], [1.66, 8.17, 18.77], [1.02, 12.03, 19.44], [4.94, 11.24, 19.8], [6.21, 7.83, 20.01], [2.92, 12.14, 20.37], [2.78, 10.13, 20.53], [4.73, 9.24, 20.55], [1.49, 8.53, 20.75], [3.44, 7.69, 20.85], [6.42, 12.17, 21.05], [0.01, 9.98, 21.31], [1.27, 6.56, 21.54], [1.62, 12.33, 21.97], [4.62, 9.61, 22.55], [1.7, 8.83, 22.89], [6.09, 11.87, 23.25], [6.48, 9.73, 23.45], [6.6, 7.72, 24.04], [1.8, 6.75, 23.93], [1.24, 12.67, 24.08], [3.22, 11.7, 24.12], [3.15, 9.71, 23.92], [3.73, 7.67, 24.11], [1.09, 10.59, 24.79], [5.26, 9.66, 25.24], [2.45, 5.58, 36.38], [2.58, 0.49, 36.16], [0.9, 2.04, 36.01], [2.58, 0.46, 33.93], [0.9, 2.03, 33.77], [2.57, 3.57, 33.54], [0.9, 1.9, 31.53], [2.57, 3.44, 31.26], [0.88, 4.98, 30.98], [2.45, 3.31, 29.02], [0.75, 4.86, 28.69], [1.0, 12.88, 28.6], [0.74, 4.86, 26.35], [5.45, 6.41, 26.3], [3.0, 1.47, 26.23], [3.99, 12.09, 36.38], [4.12, 7.0, 36.16], [2.44, 8.55, 36.01], [4.12, 6.97, 33.93], [2.44, 8.54, 33.77], [4.11, 10.08, 33.54], [2.45, 8.41, 31.53], [4.11, 9.95, 31.26], [2.42, 11.49, 30.98], [4.22, 9.81, 29.02], [2.63, 11.37, 28.74], [2.33, 6.41, 28.51], [2.68, 11.33, 26.45], [1.16, 12.91, 26.33], [3.81, 7.95, 26.22], [5.8, 5.58, 36.38], [5.93, 0.49, 36.16], [4.25, 2.04, 36.01], [5.93, 0.46, 33.93], [4.25, 2.03, 33.77], [5.92, 3.57, 33.54], [4.25, 1.9, 31.53], [5.92, 3.44, 31.26], [4.23, 4.98, 30.98], [5.81, 3.32, 28.96], [4.06, 4.86, 28.73], [4.31, 12.9, 28.53], [3.98, 4.7, 26.44], [2.08, 6.55, 26.17], [6.48, 1.34, 26.37], [0.64, 12.09, 36.38], [0.77, 7.0, 36.16], [5.79, 8.55, 36.01], [0.77, 6.97, 33.93], [5.79, 8.54, 33.77], [0.76, 10.08, 33.54], [5.8, 8.41, 31.53], [0.76, 9.95, 31.26], [5.77, 11.49, 30.98], [0.87, 9.8, 29.0], [5.93, 11.37, 28.71], [5.7, 6.39, 28.52], [6.09, 11.26, 26.43], [4.51, 12.99, 26.2], [0.24, 8.06, 26.18]], "largest_force_eV_per_A": 0.051}, "notes_on_the_results": {"warnings": ["The crystals have begun to react or mix, and the values include that. These atoms have lost at least half of their shortest bonds to their own crystal, and are bonded to the other: 1 O of HfO₂ (from Hf to Sc)."]}, "run_times": ["structure search with the learned potential PET-MAD and D3 (204 atoms): 444 s on 16 vCPUs (AMD EPYC).", "r²SCAN+rVV10 potentials and edges of a bulk crystal in our DFT code (12 atoms): 13 s on 16 vCPUs (AMD EPYC).", "HSE06 band edges of a bulk crystal in our DFT code (12 atoms): 9 s on 16 vCPUs (AMD EPYC).", "r²SCAN+rVV10 relaxation of a slab in our DFT code, 3 runs (60 to 204 atoms): 71 to 1,515 s each on 16 vCPUs (AMD EPYC).", "r²SCAN+rVV10 single point of a slab in our DFT code (204 atoms): 594 s on 60 vCPUs (AMD EPYC).", "r²SCAN+rVV10 single point of a slab in our DFT code, 2 runs (60 to 144 atoms): 99 to 397 s each on 16 vCPUs (AMD EPYC)."]}